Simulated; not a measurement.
{"formula": "BaNi5Ga3", "space_group": "Cmcm", "property": "orbital make-up of the electronic states", "method": {"name": "r²SCAN, with Löwdin's projections of the states", "program": "our DFT code", "known_error": "In our tests on 61 crystals, our DFT code and VASP agreed within 0.05 eV on a centre and 1 point on a share nine times in ten, but another choice of orbitals often changes a share by 10 to 60% of itself, and typically moves a centre by 0.1 eV, or by 0.3 for an early metal's d and 0.7 for a metal's p."}, "notes": ["Our DFT code projects the states on free atoms' orbitals, made orthogonal by Löwdin's method, and our own script averages over energy, so counts and shares are approximate.", "A shell's centre is the mean energy of the middle 80% of its filled states, over all its element's atoms, and its marks are the means around their 10% and 90% points. Its count includes its share of the bonds, so a formally empty shell has one too.", "Energies are from the Fermi level, and states are counted down to −12 eV, or −17 for Ba 5p, Ga 4s and Ga 4p. A shell may have gaps between its marks, so its centre is a mean and needn't be a level. Weight in a distant band can pull a mark far out, and the centre too.", "Densities of states are of both spins, and are converged to about 5%, except beside narrow peaks and in dips. Those at the Fermi level are averaged over about 0.1 eV, so beside a steep edge they take in its tail.", "The rest of the states lies in shells that aren't named, such as most elements' outer s, or in no orbital, as between the atoms. Most metals' empty p shells aren't projected on, so their neighbours' counts and shares take in part of that weight.", "The empty d shell of Ba is projected on for the shares, and not for the counts.", "The d shell of Ba is wide enough to take in part of the neighbours' states, so its weight at the Fermi level can be too high.", "These states are calculated without spin–orbit coupling, which would split Ba 5p."], "values": {"filled_shells": {"Ba 5p": {"electrons_per_atom": 5.9, "centre_eV": -13.2, "lower_mark_eV": -13.6, "upper_mark_eV": -11.8}, "Ni 3d": {"electrons_per_atom": 8.9, "centre_eV": -1.72, "lower_mark_eV": -3.1, "upper_mark_eV": -0.7}, "Ga 4s": {"electrons_per_atom": 1.4, "centre_eV": -6.77, "lower_mark_eV": -8.9, "upper_mark_eV": -2.8}, "Ga 4p": {"electrons_per_atom": 2.5, "centre_eV": -2.99, "lower_mark_eV": -6.7, "upper_mark_eV": -0.7}}, "states_at_the_fermi_level_per_eV_per_atom": 0.44, "mean_states_per_eV_per_atom_in_ranges_from_the_fermi_level": {"−1.5 to 0 eV": 1.6, "−0.3 to 0 eV": 0.45, "0 to 0.3 eV": 0.5, "0 to 1.5 eV": 0.48}, "shares_at_the_fermi_level_percent": {"Ni 3d": 54, "Ga 4p": 26, "Ba 5d": 9, "Ga 4s": 3, "the rest": 8}, "states_at_the_fermi_level_per_eV_per_atom_of_its_element": {"Ba 5d": 0.35, "Ni 3d": 0.43, "Ga 4s": 0.042, "Ga 4p": 0.34}}, "structure": {"cell": {"a": 3.876, "b": 12.306, "c": 11.862}, "sites": [["Ba", "4c", 0, 0.1859, 0.25], ["Ni", "4a", 0, 0, 0], ["Ni", "8f", 0, 0.1877, 0.5605], ["Ni", "8f", 0, 0.4526, 0.1424], ["Ga", "4c", 0, 0.9147, 0.25], ["Ga", "8f", 0, 0.3783, 0.5375]], "relaxed_in": "r²SCAN", "starting_structure": "a guess, made by putting other elements into a known structure and scaling its cell"}, "ground_state": {"method": "r²SCAN", "program": "our DFT code", "energy_above_hull_meV_per_atom": 64, "magnetic_order": "none"}, "notes_on_the_results": {"notes": ["Within 1.5 eV of the Fermi level the density of states, per eV and atom and averaged over about 0.1 eV, is highest (2.64) at −1.05 eV. It stays above half of that from −2.83 to −0.63 eV, which reaches beyond those 1.5 eV. Within 1.5 eV of the Fermi level it is lowest (0.38) at +1.45 eV."]}, "run_times": {"this_property": ["Our DFT code, r²SCAN single point with density of states, 2 runs (18 atoms, 300 k-points, 1,944-point k-mesh for the density of states): 3.1 to 3.4 min each on 16 vCPUs (Intel Xeon).", "Of these, the runs added for the analysis of the shells (methods run: r²SCAN) used 54 vCPU-minutes.", "Of these, the runs added for the analysis of the Fermi level (methods run: r²SCAN) used 50 vCPU-minutes.", "A calculation may also rest on runs that weren't added for it."]}}